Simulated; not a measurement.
{"formula": "NiV2Te6", "space_group": "C2/m", "property": "altermagnetism and spin splitting", "method": {"name": "r²SCAN+rVV10", "program": "dft", "known_error": "Its classing of a given order agreed with a second analysis for all 137 antiferromagnets in our tests, so it is as sure as the calculated order and structure."}, "notes": ["The values leave out spin–orbit coupling.", "The remaining notes are on the crystal's structure and ground state.", "r²SCAN+rVV10 can give a metal moments that are too large, or that the real one lacks, and can choose the wrong order."], "caution": "The crystal's structure or ground state is in some doubt; see the notes after the results.", "values": {"is_altermagnet": false, "largest_spin_moment_within_a_sphere_μB": 0.82}, "structure": {"cell": {"a": 13.402, "b": 3.488, "c": 10.912, "beta": 117.54}, "sites": [["Ni", "2a", 0, 0, 0], ["V", "4i", 0.3274, 0, 0.7121], ["Te", "4i", 0, 0, 0.7718], ["Te", "4i", 0.2076, 0, 0.121], ["Te", "4i", 0.3382, 0, 0.4589]], "relaxed_in": "r²SCAN+rVV10", "starting_structure": "a guess, made by putting other elements into a structure that a learned potential had relaxed, and scaling its cell"}, "ground_state": {"method": "r²SCAN+rVV10", "program": "dft", "energy_above_hull_meV_per_atom": 181, "magnetic_order": "antiferromagnetic"}, "notes_on_the_results": {"notes": ["In the calculated order, spins are parallel out to 4.46 Å, and opposed in all of the V–V pairs at 5.83 Å and in none at 6.65 Å. The real crystal's pattern can be another.", "It isn't an altermagnet, since a translation takes one spin's atoms to the other's, which makes the two spins' bands the same at every k-point. None of the orders that were searched is one.", "The remaining notes are on the crystal's structure and ground state.", "A non-collinear magnetic order, of which none was calculated, is likely to be lower."]}}